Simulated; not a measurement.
{"formula": "Fe4Co8AlSi3", "space_group": "R-3m", "property": "Bader charges", "method": {"name": "r²SCAN, with Bader's analysis of the density", "program": "our DFT code", "known_error": "In our tests on over 100 crystals, our DFT code's and VASP's mean charges of an element differed by 0.01 e in the median, and by about 0.3 e at most, in perchlorates, where our DFT code's match a calculation with all the electrons."}, "notes": ["Sites are numbered by element in the order of the structure's list, and are given only where an element's atoms differ by 0.05 e or more.", "A Bader charge is not an oxidation state: in a salt it's usually smaller, and in an alloy it also counts how the atoms share the space.", "Our own script averages the atoms' charges, and gives any maximum of the density on a bond between two like atoms of a non-metal or metalloid to those atoms.", "Electrons between the atoms, as in an electride, count as an atom's unless the density has a maximum there.", "The remaining notes are on the crystal's structure and ground state.", "r²SCAN can give a metal moments that are too large, or that the real one lacks, and can choose the wrong order."], "structure": {"cell": {"a": 3.97, "c": 38.879}, "sites": [["Fe", "6c", 0, 0, 0.1253], ["Fe", "6c", 0, 0, 0.375], ["Co", "6c", 0, 0, 0.0641], ["Co", "6c", 0, 0, 0.1875], ["Co", "6c", 0, 0, 0.3113], ["Co", "6c", 0, 0, 0.438], ["Al", "3a", 0, 0, 0], ["Si", "3b", 0, 0, 0.5], ["Si", "6c", 0, 0, 0.2499]], "relaxed_in": "r²SCAN", "starting_structure": "a guess, made by putting other elements into another crystal's structure, and relaxing or resizing it with learned potentials"}, "values": {"mean_charges_e": {"Fe": 0.41, "Co": -0.48, "Al": 1.95, "Si": 0.08}, "charges_of_unlike_sites_e": {"Fe1": 0.48, "Fe2": 0.35, "Co1": -0.46, "Co2": -0.27, "Co3": -0.92, "Co4": -0.27}, "mean_basin_volumes_Å3": {"Fe": 10.1, "Co": 12.0, "Al": 5.2, "Si": 11.9}}, "ground_state": {"method": "r²SCAN", "program": "our DFT code", "energy_above_hull_meV_per_atom": 0, "magnetic_order": "ferromagnetic"}, "run_times": {"this_property": ["Our DFT code, r²SCAN single point with Bader charges (16 atoms, 1,352 k-points, spin-polarised): 1.7 min on 16 vCPUs (AMD EPYC)."]}}